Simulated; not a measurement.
{"series": "Ordered monolayers: R = dodecyl; hydroxylated monoclinic ZrO₂(-111), with 4.5 bridging OH per nm²; 2.25 molecules per nm²", "what_changes": "the head", "about": "These values are gathered from the members' own records, and the series may have further members that aren't given here. A pair of members is compared in the methods that have both. The methods disagree on it if two put it in opposite orders, each by more than any stated margin, and it's otherwise too close to tell if one is within that margin. Signs are counted likewise. A percentage is null where the mean size is within the margin. Agreement between methods doesn't show that they're right.", "quantities": [{"quantity": "the energy of the equation, per molecule, in eV", "methods_and_checks": ["Plane-wave PAW DFT in VASP 6.6.1, at 0 K with no vibrations. rev-vdW-DF2 relaxed the structures, and r²SCAN+rVV10, optB88-vdW and BEEF-vdW are single points on those. These calculations missed our marks against measured monolayers, as their changes of work function are off by 69 to 87%, mostly too negative, and their energies are unchecked. A second, harder search of 55 random layers found a packing over 0.1 eV lower for 3 of them, by up to 0.3 eV (16%). It moved their changes of work function, which depend strongly on the packing, by about 0.14 eV (12%) on average, and by up to 1.6 eV."], "members": [{"member": "O–H* + R–Si(OH)₃ → O–Si(OH)₂R* + H₂O", "note": "Protons moved as it relaxed. In each cell the molecules have given 1 to the face, where by the equation they give none. The values are of the relaxed structure. Protons have made water of 1 of the face's own O in each cell, which stays in the layer. One of the face's O has moved by 0.9 Å under the layer, and the values include that change of the face.", "rev-vdW-DF2": -2.32, "r²SCAN+rVV10": -2.43, "optB88-vdW": -2.77, "BEEF-vdW": -1.86}, {"member": "O–H* + R–SiMe₂(NMe₂) → O–SiMe₂R* + HNMe₂", "note": "One of the face's O has moved by 2.0 Å under the layer, and the values include that change of the face.", "rev-vdW-DF2": -1.73, "r²SCAN+rVV10": -1.81, "optB88-vdW": -2.25, "BEEF-vdW": -1.65}], "agreement": {"margin": 0.1, "all methods": {"on_each_member's_sign": {"agree": 2, "disagree": 0}, "on_each_pair's_order": {"agree": 1, "disagree": 0}}, "r²SCAN+rVV10 against rev-vdW-DF2": {"on_each_member's_sign": {"agree": 2, "disagree": 0}, "on_each_pair's_order": {"agree": 1, "disagree": 0}, "mean_difference": -0.095, "mean_absolute_difference_as_percent_of_the_mean_size": 4.7, "mean_absolute_difference_in_changes_between_members_as_percent_of_their_mean_size": 5.1}, "optB88-vdW against rev-vdW-DF2": {"on_each_member's_sign": {"agree": 2, "disagree": 0}, "on_each_pair's_order": {"agree": 1, "disagree": 0}, "mean_difference": -0.485, "mean_absolute_difference_as_percent_of_the_mean_size": 24.0, "mean_absolute_difference_in_changes_between_members_as_percent_of_their_mean_size": 11.9}, "BEEF-vdW against rev-vdW-DF2": {"on_each_member's_sign": {"agree": 2, "disagree": 0}, "on_each_pair's_order": {"agree": 1, "disagree": 0}, "mean_difference": 0.27, "mean_absolute_difference_as_percent_of_the_mean_size": 13.3, "mean_absolute_difference_in_changes_between_members_as_percent_of_their_mean_size": 64.4}}}, {"quantity": "the change of work function, in eV", "methods_and_checks": ["Plane-wave PAW DFT in VASP 6.6.1, at 0 K with no vibrations. rev-vdW-DF2 relaxed the structures, and r²SCAN+rVV10, optB88-vdW and BEEF-vdW are single points on those. These calculations missed our marks against measured monolayers, as their changes of work function are off by 69 to 87%, mostly too negative, and their energies are unchecked. A second, harder search of 55 random layers found a packing over 0.1 eV lower for 3 of them, by up to 0.3 eV (16%). It moved their changes of work function, which depend strongly on the packing, by about 0.14 eV (12%) on average, and by up to 1.6 eV."], "members": [{"member": "O–H* + R–Si(OH)₃ → O–Si(OH)₂R* + H₂O", "note": "Protons moved as it relaxed. In each cell the molecules have given 1 to the face, where by the equation they give none. The values are of the relaxed structure. Protons have made water of 1 of the face's own O in each cell, which stays in the layer. One of the face's O has moved by 0.9 Å under the layer, and the values include that change of the face.", "rev-vdW-DF2": -0.64, "r²SCAN+rVV10": -0.6, "optB88-vdW": -0.64, "BEEF-vdW": -0.6}, {"member": "O–H* + R–SiMe₂(NMe₂) → O–SiMe₂R* + HNMe₂", "note": "One of the face's O has moved by 2.0 Å under the layer, and the values include that change of the face.", "rev-vdW-DF2": 0.13, "r²SCAN+rVV10": 0.18, "optB88-vdW": 0.14, "BEEF-vdW": 0.16}], "agreement": {"margin": 0.3, "all methods": {"on_each_member's_sign": {"agree": 1, "disagree": 0, "too_close_to_tell": 1}, "on_each_pair's_order": {"agree": 1, "disagree": 0}}, "r²SCAN+rVV10 against rev-vdW-DF2": {"on_each_member's_sign": {"agree": 1, "disagree": 0, "too_close_to_tell": 1}, "on_each_pair's_order": {"agree": 1, "disagree": 0}, "mean_difference": 0.045, "mean_absolute_difference_as_percent_of_the_mean_size": 11.7, "mean_absolute_difference_in_changes_between_members_as_percent_of_their_mean_size": 1.3}, "optB88-vdW against rev-vdW-DF2": {"on_each_member's_sign": {"agree": 1, "disagree": 0, "too_close_to_tell": 1}, "on_each_pair's_order": {"agree": 1, "disagree": 0}, "mean_difference": 0.005, "mean_absolute_difference_as_percent_of_the_mean_size": 1.3, "mean_absolute_difference_in_changes_between_members_as_percent_of_their_mean_size": 1.3}, "BEEF-vdW against rev-vdW-DF2": {"on_each_member's_sign": {"agree": 1, "disagree": 0, "too_close_to_tell": 1}, "on_each_pair's_order": {"agree": 1, "disagree": 0}, "mean_difference": 0.035, "mean_absolute_difference_as_percent_of_the_mean_size": 9.1, "mean_absolute_difference_in_changes_between_members_as_percent_of_their_mean_size": 1.3}}}]}